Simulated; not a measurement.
{"material": "I4/mmm Ca₄Sb₂O(001) on I4/mmm SnF₄(001)", "family": "junctions of semiconductors and insulators", "design": {"substrate": "SnF4", "film": "Ca4Sb2O", "fit": 1}, "method": "One abrupt interface between two stoichiometric slabs in vacuum, at 0 K, with the film strained to the substrate. Indices are on the axes of each space group's standard setting. Each crystal was relaxed beforehand in r²SCAN+rVV10 in VASP. The learned potential PET-MAD ranked its faces and endings, and with D3 chose the arrangement, and but for magnetic metals and some other magnets set the film's thinning and inner displacements and each slab's far face, which DFT holds as they are. r²SCAN+rVV10 in our DFT code (PAW, 480 eV, dipole correction) relaxed up to 6 Å on each side of the interface, and the same atoms of each slab alone, for up to three pairs of endings. The values are those of the pair with the highest work of separation less the cost of its two cuts, which is the potential's less what the bare slabs gain in DFT. Band edges are those of the unstrained bulk crystals in HSE06, plus any spin–orbit shift from r²SCAN in VASP, lined up by the atoms' potentials in each slab's middle, and followed to the interface along any field there.", "check_against_measurements": {"summary": "The valence offsets were compared with published measurements on 103 pairs, whatever face was measured, and the conduction offsets on 40, many of them derived from measured gaps. They were 0.91 and 0.93 eV off (root mean square). Half of the valence offsets were within 0.38 eV, but 19 missed by over 1 eV, and the worst by 3.9 eV. Sorted afterwards, those with a face that is said to be made neutral by a partly filled plane, or with a warning of a field, did no better than predicting no change, and those with a gap of over 6 eV were about 1.2 eV off. The work and the dipole are unchecked. About a fifth of the library was added after this comparison: most of its magnets, ordered alloys and semimetals, every crystal of over 24 atoms, and those with Pr, Nd or a noble gas.", "properties": {"valence offset": {"bar": "missed, with a mean error in a change of 0.92 eV, against a bar of 0.35 and 1.76 for predicting no change", "least_change_taken_as_resolved": "0.95 eV"}, "conduction offset": {"bar": "missed, with a mean error in a change of 0.70 eV, against a bar of 0.35 and 1.42 for predicting no change", "least_change_taken_as_resolved": "0.95 eV"}}}, "known_limit": "Our DFT code often warns that a k-mesh, which is shifted off Γ, lacks the crystal's symmetry. For 107 bulk crystals with that warning, the HSE06 gaps were within 0.1 eV of VASP's. Its effect on the slabs is untested.", "warnings": ["Nothing tests how far the two crystals would react in time, or whether this interface could be grown. Other faces, endings or oxygen contents can give very different values."], "caution": "Some of these results are doubtful; see the notes after them.", "substrate": {"formula": "SnF4", "space_group": "I4/mmm", "lattice_lengths_A": [4.065, 4.065, 7.606], "face": "(001)", "cells_in_the_ending": 1, "outer_planes_before_relaxing": "F, SnF₂ at 1.9 Å", "on_the_relaxed_bare_face": "each element's outermost atom lies at a depth of 0.0 Å for F and 1.9 Å for Sn", "hse06_gap_eV": 5.54, "r2scan_rvv10_gap_without_spin_orbit_coupling_eV": 4.07, "spin_orbit_coupling_included": true, "bare_ionisation_energy_eV": 12.5, "bare_electron_affinity_eV": 6.96}, "film": {"formula": "Ca4Sb2O", "space_group": "I4/mmm", "lattice_lengths_A": [4.679, 4.679, 16.253], "face": "(001)", "cells_in_the_ending": 1, "outer_planes_before_relaxing": "Ca, Sb at 0.4 Å, Ca₂O at 2.7 Å", "on_the_relaxed_bare_face": "each element's outermost atom lies at a depth of 0.0 Å for Ca, 0.3 Å for Sb and 2.5 Å for O", "note": "The lattice lengths are the unstrained crystal's, and the bare levels the strained film's.", "hse06_gap_eV": 1.36, "r2scan_rvv10_gap_without_spin_orbit_coupling_eV": 1.24, "spin_orbit_coupling_included": true, "bare_ionisation_energy_eV": 3.82, "bare_electron_affinity_eV": 2.45}, "fit": "4 cells of Ca₄Sb₂O(001) on 5 of SnF₄(001), with [100] along [120], in 82.6 Å² and 209 atoms; the film is strained by −2.9% and −2.9% in the plane and +1.6% along its normal", "values": {"valence_offset_eV": 5.78, "conduction_offset_eV": 1.6, "work_of_separation_J_per_m2": 0.77, "shortest_distance_across_A": 2.19, "interface_dipole_eV": -2.9, "alignment": "a broken gap (type III), with the lower conduction edge in SnF₄ and the higher valence edge in Ca₄Sb₂O"}, "standard_errors": {"valence_offset_eV": 0.2, "conduction_offset_eV": 0.2, "interface_dipole_eV": 0.2}, "definitions": {"valence_offset_eV": "The film's valence edge less the substrate's.", "conduction_offset_eV": "The film's conduction edge less the substrate's.", "work_of_separation_J_per_m2": "The energy to part the interface into two relaxed slabs, with the film still strained.", "shortest_distance_across_A": "The shortest distance between an atom of the substrate and one of the film.", "interface_dipole_eV": "How far joining raises the film's levels against the substrate's, from where a common vacuum level puts them.", "standard_errors": "Rough allowances for tied endings, a field in a slab, charge in r²SCAN's bands or a semimetal's gap on the k-mesh. They aren't statistical, and leave out the method's own error."}, "search": ["the learned potential PET-MAD, with D3's dispersion, relaxed 32 placings, and has a work of separation of 1.07 J/m² for this one", "SnF₄ ends, before relaxing and in one cell of its face, in F, SnF₂ at 1.9 Å", "Ca₄Sb₂O ends, before relaxing and in one cell of its face, in Ca, Sb at 0.4 Å, Ca₂O at 2.7 Å"], "other_endings": [], "bonding": "shortest distance across 2.19 Å (Ca–F, the film's atom first); contacts within 1.17 times their covalent radii and 0.7 Å of both atoms' shortest: Ca–F 6.1 per nm² at 2.19–2.28 Å", "structure": {"cell_A": [[4.065, 8.129, 0.0], [-8.129, 4.065, 0.0], [0.0, 0.0, 57.6]], "symbols": "F Sn F F F F Sn F F F F Sn F F F F Sn F F F F Sn F F F F Sn F F F F Sn F F F F Sn F F F F Sn F F F F Sn F F F F Sn F F F F Sn F F F F Sn F F F F Sn F F F F Sn F F F F Sn F F F F Sn F F F F Sn F F F F Sn F F F F Sn F F F F Sn F F F F Sn F F F F Sn F F F F Sn F F F F Sn F F F Ca Sb Ca Ca O Sb Ca Ca Sb Ca Ca O Sb Ca Ca Sb Ca Ca O Sb Ca Ca Sb Ca Ca O Sb Ca Ca Sb Ca Ca O Sb Ca Ca Sb Ca Ca O Sb Ca Ca Sb Ca Ca O Sb Ca Ca Sb Ca Ca O Sb Ca Ca Sb Ca Ca O Sb Ca Ca Sb Ca Ca O Sb Ca Ca Sb Ca Ca O Sb Ca Ca Sb Ca Ca O Sb Ca", "substrate_atoms": 125, "positions_from_the_learned_potential_A": [[-4.08, 4.07, 7.06], [-4.07, 4.06, 8.94], [-4.07, 6.09, 8.93], [-2.04, 4.06, 8.93], [-0.0, 8.13, 10.83], [-2.03, 6.1, 10.96], [-2.03, 6.1, 12.86], [-2.03, 4.06, 12.86], [-4.06, 6.1, 12.86], [-2.03, 6.1, 14.76], [-4.06, 4.06, 14.76], [-4.06, 4.06, 16.66], [-4.06, 6.1, 16.66], [-2.03, 4.06, 16.66], [-0.0, 8.13, 18.56], [-2.03, 6.1, 18.56], [-2.03, 6.1, 20.46], [-2.03, 4.06, 20.46], [-4.06, 6.1, 20.46], [-2.02, 6.09, 22.39], [-4.0, 4.18, 22.36], [-4.02, 4.07, 24.26], [-4.01, 6.07, 24.66], [-1.98, 4.13, 24.64], [0.03, 8.64, 26.2], [-4.08, 8.13, 7.06], [-4.07, 8.13, 8.94], [-4.07, 10.16, 8.93], [-2.04, 8.13, 8.93], [-4.07, 4.07, 10.83], [-2.03, 10.16, 10.96], [-2.03, 10.16, 12.86], [-2.03, 8.13, 12.86], [-4.06, 10.16, 12.86], [-2.03, 10.16, 14.76], [-4.06, 8.13, 14.76], [-4.06, 8.13, 16.66], [-4.06, 10.16, 16.66], [-2.03, 8.13, 16.66], [-4.06, 4.06, 18.56], [-2.03, 10.16, 18.56], [-2.03, 10.16, 20.46], [-2.03, 8.13, 20.46], [-4.06, 10.16, 20.46], [-2.04, 10.2, 22.38], [-3.95, 8.07, 22.38], [-4.05, 8.12, 24.26], [-3.99, 10.16, 24.45], [-2.03, 8.11, 24.64], [-4.06, 3.61, 26.2], [4.05, 8.13, 7.06], [4.06, 8.13, 8.94], [-0.0, 2.03, 8.93], [-6.1, 4.06, 8.93], [-4.07, 8.13, 10.83], [-6.1, 6.1, 10.96], [-6.1, 6.1, 12.86], [-6.1, 4.06, 12.86], [-0.0, 2.03, 12.86], [-6.1, 6.1, 14.76], [-8.13, 4.06, 14.76], [0.0, 0.0, 16.66], [-0.0, 2.03, 16.66], [-6.1, 4.06, 16.66], [-4.06, 8.13, 18.56], [-6.1, 6.1, 18.56], [-6.1, 6.1, 20.46], [-6.1, 4.06, 20.46], [-0.0, 2.03, 20.46], [-6.11, 6.09, 22.38], [-4.06, 12.18, 22.3], [-8.11, 4.07, 24.19], [-0.04, 2.05, 24.44], [-6.07, 4.14, 24.44], [-4.53, 8.17, 26.2], [-0.01, 4.07, 7.06], [-0.0, 4.06, 8.94], [-0.0, 6.09, 8.93], [2.03, 4.06, 8.93], [-0.0, 0.0, 10.83], [2.03, 6.1, 10.96], [2.03, 6.1, 12.86], [2.03, 4.06, 12.86], [-0.0, 6.1, 12.86], [2.03, 6.1, 14.76], [0.0, 4.06, 14.76], [-0.0, 4.06, 16.66], [-0.0, 6.1, 16.66], [2.03, 4.06, 16.66], [4.06, 8.13, 18.56], [2.03, 6.1, 18.56], [2.03, 6.1, 20.46], [2.03, 4.06, 20.46], [-0.0, 6.1, 20.46], [2.05, 6.09, 22.38], [-0.12, 4.11, 22.38], [0.04, 4.1, 24.27], [-0.02, 6.14, 24.65], [-6.07, 8.12, 24.12], [-8.11, 4.08, 26.19], [-0.01, 8.13, 7.06], [-0.0, 8.13, 8.94], [-0.0, 10.16, 8.93], [2.03, 8.13, 8.93], [-0.0, 4.07, 10.83], [-2.03, 2.03, 10.96], [-2.03, 2.03, 12.86], [2.03, 8.13, 12.86], [-4.06, 2.03, 12.86], [-2.03, 2.03, 14.76], [0.0, 8.13, 14.76], [-0.0, 8.13, 16.66], [-4.06, 2.03, 16.66], [2.03, 8.13, 16.66], [-0.0, 4.06, 18.56], [-2.03, 2.03, 18.56], [-2.03, 2.03, 20.46], [2.03, 8.13, 20.46], [-4.06, 2.03, 20.46], [-2.02, 2.03, 22.38], [-0.05, 8.02, 22.37], [0.0, 8.15, 24.26], [-4.06, 2.05, 24.12], [2.05, 8.07, 24.44], [0.5, 4.06, 26.21], [-4.04, 2.05, 50.54], [-1.0, 3.07, 50.27], [0.02, 5.1, 47.94], [-7.09, 6.11, 47.94], [-6.08, 8.15, 48.0], [-0.99, 3.07, 45.62], [-6.07, 8.15, 45.17], [-0.99, 3.06, 42.43], [-6.07, 8.15, 41.98], [-7.09, 6.11, 39.67], [0.02, 5.1, 39.67], [-0.99, 3.07, 39.67], [-6.08, 8.15, 37.37], [-0.99, 3.06, 36.91], [-4.04, 2.05, 34.17], [-0.99, 3.07, 33.72], [-2.02, 1.02, 31.42], [-3.05, 4.05, 31.4], [-4.04, 2.05, 31.8], [-1.05, 3.01, 29.1], [-6.08, 8.15, 27.92], [-2.01, 6.11, 50.54], [1.04, 7.13, 50.27], [-2.01, 1.03, 47.94], [-5.06, 10.18, 47.94], [-8.11, 4.08, 48.0], [1.04, 7.13, 45.62], [-8.11, 4.08, 45.17], [1.04, 7.13, 42.43], [-8.11, 4.08, 41.98], [-5.06, 10.18, 39.67], [-2.01, 1.03, 39.67], [1.04, 7.13, 39.67], [-8.11, 4.08, 37.37], [1.04, 7.13, 36.91], [-2.01, 6.11, 34.17], [1.04, 7.13, 33.72], [0.05, 5.07, 31.4], [-0.97, 8.17, 31.4], [-2.01, 6.11, 31.31], [1.09, 7.07, 29.1], [-8.11, 4.08, 28.38], [-8.11, 4.08, 50.54], [-5.06, 5.1, 50.27], [-4.05, 7.13, 47.94], [-3.03, 4.08, 47.94], [-2.01, 6.11, 48.0], [-5.06, 5.1, 45.62], [-2.01, 6.11, 45.17], [-5.06, 5.1, 42.43], [-2.01, 6.11, 41.98], [-3.03, 4.08, 39.67], [-4.04, 7.13, 39.67], [-5.06, 5.1, 39.67], [-2.01, 6.11, 37.37], [-5.06, 5.1, 36.91], [-8.11, 4.08, 34.17], [-5.06, 5.1, 33.72], [-6.06, 3.07, 31.42], [1.03, 2.06, 31.42], [-8.11, 4.08, 31.72], [-5.11, 5.16, 29.1], [-2.01, 6.12, 28.77], [-6.08, 8.15, 50.54], [-3.03, 9.16, 50.27], [-6.08, 3.06, 47.94], [-0.99, 8.15, 47.94], [-4.04, 2.05, 48.0], [-3.03, 9.16, 45.62], [-4.04, 2.05, 45.17], [-3.03, 9.16, 42.43], [-4.04, 2.05, 41.98], [-0.99, 8.15, 39.67], [-6.08, 3.07, 39.67], [-3.03, 9.16, 39.67], [-4.04, 2.05, 37.37], [-3.03, 9.16, 36.91], [-6.07, 8.15, 34.17], [-3.03, 9.16, 33.72], [-4.07, 7.15, 31.4], [-5.05, 10.17, 31.42], [-6.08, 8.15, 31.79], [-2.97, 9.22, 29.11], [-4.05, 2.05, 27.92]], "relaxed_positions_A": [[-4.08, 4.07, 7.06], [-4.07, 4.06, 8.94], [-4.07, 6.09, 8.93], [-2.04, 4.06, 8.93], [-0.0, 8.13, 10.83], [-2.03, 6.1, 10.96], [-2.03, 6.1, 12.86], [-2.03, 4.06, 12.86], [-4.06, 6.1, 12.86], [-2.03, 6.1, 14.76], [-4.06, 4.06, 14.76], [-4.06, 4.06, 16.66], [-4.06, 6.1, 16.66], [-2.03, 4.06, 16.66], [0.0, 8.13, 18.56], [-2.03, 6.1, 18.56], [-2.03, 6.1, 20.46], [-2.03, 4.06, 20.46], [-4.06, 6.1, 20.46], [-2.03, 6.1, 22.37], [-4.03, 4.16, 22.34], [-4.04, 4.06, 24.25], [-4.02, 6.08, 24.61], [-2.0, 4.11, 24.6], [0.05, 8.62, 26.2], [-4.08, 8.13, 7.06], [-4.07, 8.13, 8.94], [-4.07, 10.16, 8.93], [-2.04, 8.13, 8.93], [-4.07, 4.07, 10.83], [-2.03, 10.16, 10.96], [-2.03, 10.16, 12.86], [-2.03, 8.13, 12.86], [-4.06, 10.16, 12.86], [-2.03, 10.16, 14.76], [-4.06, 8.13, 14.76], [-4.06, 8.13, 16.66], [-4.06, 10.16, 16.66], [-2.03, 8.13, 16.66], [-4.06, 4.06, 18.56], [-2.03, 10.16, 18.56], [-2.03, 10.16, 20.46], [-2.03, 8.13, 20.46], [-4.06, 10.16, 20.46], [-2.04, 10.17, 22.36], [-3.97, 8.1, 22.34], [-4.07, 8.12, 24.25], [-4.01, 10.17, 24.41], [-2.06, 8.09, 24.61], [-4.1, 3.58, 26.2], [4.05, 8.13, 7.06], [4.06, 8.13, 8.94], [-0.0, 2.03, 8.93], [-6.1, 4.06, 8.93], [-4.07, 8.13, 10.83], [-6.1, 6.1, 10.96], [-6.1, 6.1, 12.86], [-6.1, 4.06, 12.86], [0.0, 2.03, 12.86], [-6.1, 6.1, 14.76], [-8.13, 4.06, 14.76], [0.0, 0.0, 16.66], [0.0, 2.03, 16.66], [-6.1, 4.06, 16.66], [-4.06, 8.13, 18.56], [-6.1, 6.1, 18.56], [-6.1, 6.1, 20.46], [-6.1, 4.06, 20.46], [0.0, 2.03, 20.46], [-6.11, 6.09, 22.36], [-4.07, 12.2, 22.29], [-8.12, 4.07, 24.2], [-0.05, 2.04, 24.41], [-6.09, 4.12, 24.42], [-4.54, 8.18, 26.2], [-0.01, 4.07, 7.06], [-0.0, 4.06, 8.94], [-0.0, 6.09, 8.93], [2.03, 4.06, 8.93], [-0.0, 0.0, 10.83], [2.03, 6.1, 10.96], [2.03, 6.1, 12.86], [2.03, 4.06, 12.86], [0.0, 6.1, 12.86], [2.03, 6.1, 14.76], [0.0, 4.06, 14.76], [0.0, 4.06, 16.66], [0.0, 6.1, 16.66], [2.03, 4.06, 16.66], [4.06, 8.13, 18.56], [2.03, 6.1, 18.56], [2.03, 6.1, 20.46], [2.03, 4.06, 20.46], [0.0, 6.1, 20.46], [2.04, 6.11, 22.36], [-0.09, 4.1, 22.34], [0.02, 4.09, 24.25], [-0.03, 6.13, 24.6], [-6.09, 8.13, 24.09], [-8.12, 4.07, 26.2], [-0.01, 8.13, 7.06], [-0.0, 8.13, 8.94], [-0.0, 10.16, 8.93], [2.03, 8.13, 8.93], [-0.0, 4.07, 10.83], [-2.03, 2.03, 10.96], [-2.03, 2.03, 12.86], [2.03, 8.13, 12.86], [-4.06, 2.03, 12.86], [-2.03, 2.03, 14.76], [0.0, 8.13, 14.76], [0.0, 8.13, 16.66], [-4.06, 2.03, 16.66], [2.03, 8.13, 16.66], [0.0, 4.06, 18.56], [-2.03, 2.03, 18.56], [-2.03, 2.03, 20.46], [2.03, 8.13, 20.46], [-4.06, 2.03, 20.46], [-2.03, 2.02, 22.36], [-0.04, 8.03, 22.34], [-0.01, 8.15, 24.25], [-4.06, 2.04, 24.09], [2.04, 8.08, 24.41], [0.5, 4.03, 26.2], [-4.05, 2.05, 50.43], [-1.0, 3.06, 50.16], [0.01, 5.09, 47.83], [-7.1, 6.11, 47.83], [-6.08, 8.14, 47.9], [-1.0, 3.06, 45.52], [-6.08, 8.14, 45.06], [-1.0, 3.06, 42.33], [-6.08, 8.14, 41.87], [-7.1, 6.11, 39.57], [0.02, 5.1, 39.57], [-1.0, 3.06, 39.57], [-6.08, 8.14, 37.26], [-1.0, 3.06, 36.8], [-4.05, 2.05, 34.07], [-1.0, 3.06, 33.61], [-2.03, 1.02, 31.33], [-3.06, 4.05, 31.31], [-4.05, 2.05, 31.67], [-1.06, 3.02, 29.04], [-6.08, 8.14, 27.87], [-2.02, 6.11, 50.43], [1.03, 7.13, 50.16], [-2.02, 1.03, 47.83], [-5.07, 10.18, 47.83], [-8.11, 4.08, 47.9], [1.03, 7.13, 45.52], [-8.11, 4.08, 45.06], [1.03, 7.13, 42.33], [-8.11, 4.08, 41.87], [-5.07, 10.18, 39.57], [-2.02, 1.03, 39.57], [1.03, 7.13, 39.57], [-8.11, 4.08, 37.26], [1.03, 7.13, 36.8], [-2.02, 6.11, 34.07], [1.03, 7.13, 33.61], [0.04, 5.07, 31.31], [-0.97, 8.17, 31.31], [-2.02, 6.11, 31.22], [1.07, 7.07, 29.04], [-8.11, 4.08, 28.39], [-8.12, 4.08, 50.43], [-5.07, 5.1, 50.16], [-4.05, 7.13, 47.83], [-3.03, 4.08, 47.83], [-2.02, 6.11, 47.9], [-5.07, 5.09, 45.52], [-2.02, 6.11, 45.06], [-5.06, 5.09, 42.33], [-2.02, 6.11, 41.87], [-3.03, 4.08, 39.57], [-4.05, 7.13, 39.57], [-5.07, 5.1, 39.57], [-2.02, 6.11, 37.26], [-5.06, 5.09, 36.8], [-8.11, 4.08, 34.07], [-5.06, 5.1, 33.61], [-6.07, 3.08, 31.33], [1.02, 2.06, 31.33], [-8.11, 4.08, 31.54], [-5.1, 5.15, 29.04], [-2.02, 6.11, 28.72], [-6.08, 8.14, 50.43], [-3.03, 9.16, 50.16], [-6.08, 3.06, 47.83], [-1.0, 8.14, 47.83], [-4.05, 2.05, 47.9], [-3.03, 9.16, 45.52], [-4.05, 2.05, 45.06], [-3.03, 9.16, 42.33], [-4.05, 2.05, 41.87], [-1.0, 8.14, 39.57], [-6.08, 3.06, 39.57], [-3.03, 9.16, 39.57], [-4.05, 2.05, 37.26], [-3.03, 9.16, 36.8], [-6.08, 8.14, 34.07], [-3.03, 9.16, 33.61], [-4.07, 7.16, 31.31], [-5.05, 10.16, 31.33], [-6.08, 8.14, 31.67], [-2.98, 9.2, 29.04], [-4.05, 2.04, 27.87]], "largest_force_eV_per_A": 0.06}, "notes_on_the_results": {"warnings": ["The slab of Ca₄Sb₂O carries a field, by which its levels are put 0.25 eV higher at the interface than in its middle. The values are less sure for that.", "In r²SCAN's narrower gaps the two crystals' bands overlap, so charge that passes between them may make the offsets too small.", "The crystals have begun to react or mix, and the values include that. These atoms have lost at least half of their shortest bonds to their own crystal, and are bonded to the other: 2 Ca of Ca₄Sb₂O (from O to F)."]}, "run_times": ["structure search with the learned potential PET-MAD and D3 (209 atoms): 661 s on 16 vCPUs (AMD EPYC).", "r²SCAN+rVV10 potentials and edges of a bulk crystal in our DFT code, 2 runs (5 to 7 atoms): 5 to 9 s each on 16 vCPUs (AMD EPYC).", "HSE06 band edges of a bulk crystal in our DFT code, 2 runs (5 to 7 atoms): 6 to 9 s each on 16 vCPUs (AMD EPYC).", "r²SCAN+rVV10 relaxation of a slab in our DFT code, 3 runs (84 to 209 atoms): 32 to 627 s each on 16 vCPUs (AMD EPYC).", "r²SCAN+rVV10 single point of a slab in our DFT code (209 atoms): 385 s on 60 vCPUs (Intel Xeon).", "r²SCAN+rVV10 single point of a slab in our DFT code, 2 runs (84 to 125 atoms): 124 to 377 s each on 16 vCPUs (AMD EPYC)."]}